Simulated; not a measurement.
{"material": "P-4m2 InGaSb₂(112) [zincblende (110)] on Fm-3m ZrO₂(110)", "family": "junctions of semiconductors and insulators", "design": {"substrate": "ZrO2 Fm-3m", "film": "InGaSb2", "fit": 1}, "method": "One abrupt interface between two stoichiometric slabs in vacuum, at 0 K, with the film strained to the substrate. Indices are on the axes of each space group's standard setting. Each crystal was relaxed beforehand in r²SCAN+rVV10 in VASP. The learned potential PET-MAD ranked its faces and endings, and with D3 chose the arrangement, and but for magnetic metals and some other magnets set the film's thinning and inner displacements and each slab's far face, which DFT holds as they are. r²SCAN+rVV10 in our DFT code (PAW, 480 eV, dipole correction) relaxed up to 6 Å on each side of the interface, and the same atoms of each slab alone, for up to three pairs of endings. The values are those of the pair with the highest work of separation less the cost of its two cuts, which is the potential's less what the bare slabs gain in DFT. Band edges are those of the unstrained bulk crystals in HSE06, plus any spin–orbit shift from r²SCAN in VASP, lined up by the atoms' potentials in each slab's middle, and followed to the interface along any field there.", "check_against_measurements": {"summary": "The valence offsets were compared with published measurements on 103 pairs, whatever face was measured, and the conduction offsets on 40, many of them derived from measured gaps. They were 0.91 and 0.93 eV off (root mean square). Half of the valence offsets were within 0.38 eV, but 19 missed by over 1 eV, and the worst by 3.9 eV. Sorted afterwards, those with a face that is said to be made neutral by a partly filled plane, or with a warning of a field, did no better than predicting no change, and those with a gap of over 6 eV were about 1.2 eV off. The work and the dipole are unchecked. About a fifth of the library was added after this comparison: most of its magnets, ordered alloys and semimetals, every crystal of over 24 atoms, and those with Pr, Nd or a noble gas.", "properties": {"valence offset": {"bar": "missed, with a mean error in a change of 0.92 eV, against a bar of 0.35 and 1.76 for predicting no change", "least_change_taken_as_resolved": "0.95 eV"}, "conduction offset": {"bar": "missed, with a mean error in a change of 0.70 eV, against a bar of 0.35 and 1.42 for predicting no change", "least_change_taken_as_resolved": "0.95 eV"}}}, "known_limit": "Our DFT code often warns that a k-mesh, which is shifted off Γ, lacks the crystal's symmetry. For 107 bulk crystals with that warning, the HSE06 gaps were within 0.1 eV of VASP's. Its effect on the slabs is untested.", "warnings": ["InGaSb₂ is a small ordered cell, which stands for a crystal whose mixed atoms are usually disordered. Its gap and band edges may differ from a random one's by a few tenths of an eV.", "Nothing tests how far the two crystals would react in time, or whether this interface could be grown. Other faces, endings or oxygen contents can give very different values."], "caution": "Some of these results are doubtful; see the notes after them.", "substrate": {"formula": "ZrO2", "space_group": "Fm-3m", "lattice_lengths_A": [5.081, 5.081, 5.081], "face": "(110)", "cells_in_the_ending": 1, "outer_planes_before_relaxing": "ZrO₂, ZrO₂ at 1.8 Å", "on_the_relaxed_bare_face": "each element's outermost atom lies at a depth of 0.0 Å for O and 0.3 Å for Zr", "hse06_gap_eV": 5.0, "r2scan_rvv10_gap_without_spin_orbit_coupling_eV": 3.89, "spin_orbit_coupling_included": true, "bare_ionisation_energy_eV": 6.54, "bare_electron_affinity_eV": 1.54}, "film": {"formula": "InGaSb2", "space_group": "P-4m2", "lattice_lengths_A": [4.445, 4.445, 6.388], "face": "(112)", "cells_in_the_ending": 1, "outer_planes_before_relaxing": "InGaSb₂, InGaSb₂ at 2.3 Å", "on_the_relaxed_bare_face": "each element's outermost atom lies at a depth of 0.0 Å for Sb, 0.9 Å for In and 1.0 Å for Ga", "note": "The lattice lengths are the unstrained crystal's, and the bare levels the strained film's.", "hse06_gap_eV": 0.11, "r2scan_rvv10_gap_without_spin_orbit_coupling_eV": 0.06, "spin_orbit_coupling_included": true, "bare_ionisation_energy_eV": 4.45, "bare_electron_affinity_eV": 4.33}, "fit": "1 cell of InGaSb₂(112) on 3 of ZrO₂(110), with [1-10] along [1-1-2], in 54.8 Å² and 139 atoms; the film is strained by −1.0% and −1.8% in the plane and +1.0% along its normal", "values": {"valence_offset_eV": 3.44, "conduction_offset_eV": -1.44, "work_of_separation_J_per_m2": 0.82, "shortest_distance_across_A": 2.05, "interface_dipole_eV": 1.35, "alignment": "straddling (type I), with the lower conduction edge in InGaSb₂ and the higher valence edge in InGaSb₂"}, "standard_errors": {}, "definitions": {"valence_offset_eV": "The film's valence edge less the substrate's.", "conduction_offset_eV": "The film's conduction edge less the substrate's.", "work_of_separation_J_per_m2": "The energy to part the interface into two relaxed slabs, with the film still strained.", "shortest_distance_across_A": "The shortest distance between an atom of the substrate and one of the film.", "interface_dipole_eV": "How far joining raises the film's levels against the substrate's, from where a common vacuum level puts them."}, "search": ["the learned potential PET-MAD, with D3's dispersion, relaxed 32 placings, and has a work of separation of 0.88 J/m² for this one", "ZrO₂ ends, before relaxing and in one cell of its face, in ZrO₂, ZrO₂ at 1.8 Å", "InGaSb₂ ends, before relaxing and in one cell of its face, in InGaSb₂, InGaSb₂ at 2.3 Å", "InGaSb₂'s indices are on its ordered cell's axes, and its (112) is the (110) face of its parent zincblende"], "other_endings": [], "bonding": "shortest distance across 2.05 Å (In–O, the film's atom first); contacts within 1.17 times their covalent radii and 0.7 Å of both atoms' shortest: In–O 1.8 per nm² at 2.05 Å, Sb–Zr 3.7 per nm² at 3.17–3.21 Å", "structure": {"cell_A": [[3.593, 5.081, 0.0], [-7.185, 5.081, 0.0], [0.0, 0.0, 56.0]], "symbols": "Zr O O Zr O O Zr O O Zr O O Zr O O Zr O O Zr O O Zr O O Zr O O Zr O O Zr O O Zr O O Zr O O Zr O O Zr O O Zr O O Zr O O Zr O O Zr O O Zr O O Zr O O Zr O O Zr O O Zr O O Zr O O Zr O O Zr O O Zr O O Zr O O Zr O O Zr O O Zr O O Zr O O Sb In Ga Sb Sb In Ga Sb Sb In Ga Sb Sb In Ga Sb Sb In Ga Sb Sb In Ga Sb Sb In Ga Sb Sb In Ga Sb Sb In Ga Sb Sb In Ga Sb", "substrate_atoms": 99, "positions_from_the_learned_potential_A": [[-3.59, 5.08, 7.41], [-1.8, 6.31, 7.15], [-5.39, 3.86, 7.15], [-1.79, 7.62, 8.8], [-3.59, 8.88, 8.98], [-3.59, 6.35, 8.98], [-3.59, 5.08, 10.85], [-1.8, 6.35, 10.78], [-5.39, 3.82, 10.78], [-1.8, 7.62, 12.57], [-3.59, 8.89, 12.57], [-3.59, 6.35, 12.57], [-3.59, 5.08, 14.36], [-1.8, 6.35, 14.36], [-5.39, 3.81, 14.36], [-1.8, 7.62, 16.16], [-3.59, 8.89, 16.16], [-3.59, 6.35, 16.16], [-3.59, 5.08, 17.96], [-1.8, 6.35, 17.96], [-5.39, 3.81, 17.96], [-1.8, 7.62, 19.75], [-3.59, 8.89, 19.75], [-3.59, 6.35, 19.75], [-3.49, 5.07, 21.48], [-1.77, 6.14, 21.39], [-1.97, 8.72, 21.63], [-1.84, 7.87, 23.59], [-3.77, 9.03, 23.62], [-3.48, 6.48, 23.26], [-3.55, 5.23, 24.93], [-1.82, 6.44, 25.25], [-5.27, 4.06, 25.16], [-3.59, 10.16, 7.41], [-5.39, 6.31, 7.15], [1.8, 3.86, 7.15], [-5.39, 7.62, 8.8], [0.0, 3.8, 8.98], [0.0, 1.27, 8.98], [3.59, 5.08, 10.85], [-5.39, 6.35, 10.78], [1.8, 3.82, 10.78], [1.8, 2.54, 12.57], [0.0, 3.81, 12.57], [-0.0, 1.27, 12.57], [0.0, 0.0, 14.36], [-5.39, 6.35, 14.36], [1.8, 3.81, 14.36], [1.8, 2.54, 16.16], [0.0, 3.81, 16.16], [-0.0, 1.27, 16.16], [0.0, 0.0, 17.96], [-5.39, 6.35, 17.96], [1.8, 3.81, 17.96], [1.8, 2.54, 19.75], [0.0, 3.81, 19.75], [-0.0, 1.27, 19.75], [3.56, 5.06, 21.52], [-5.36, 6.21, 21.57], [1.84, 3.7, 21.5], [-5.36, 7.57, 23.22], [0.25, 3.97, 23.49], [-0.01, 1.47, 23.27], [-6.97, 5.37, 25.18], [-5.29, 6.65, 25.09], [-3.6, 10.13, 27.03], [0.0, 5.08, 7.41], [1.8, 6.31, 7.15], [-1.8, 3.86, 7.15], [-1.79, 2.54, 8.8], [-3.59, 3.8, 8.98], [0.0, 6.35, 8.98], [-0.0, 5.08, 10.85], [-1.8, 1.27, 10.78], [-1.8, 3.82, 10.78], [-1.8, 2.54, 12.57], [-3.59, 3.81, 12.57], [-0.0, 6.35, 12.57], [-0.0, 5.08, 14.36], [-1.8, 1.27, 14.36], [-1.8, 3.81, 14.36], [-1.8, 2.54, 16.16], [-3.59, 3.81, 16.16], [-0.0, 6.35, 16.16], [-0.0, 5.08, 17.96], [1.8, 6.35, 17.96], [-1.8, 3.81, 17.96], [-1.8, 2.54, 19.75], [-3.59, 3.81, 19.75], [-0.0, 6.35, 19.75], [-0.01, 5.07, 21.5], [1.75, 6.2, 21.57], [-1.72, 3.64, 21.64], [-1.86, 2.48, 23.47], [-3.64, 3.96, 23.27], [-0.14, 6.54, 23.33], [-0.2, 5.23, 24.99], [1.72, 6.01, 25.05], [-1.89, 3.87, 25.03], [-3.25, 9.89, 48.85], [-0.87, 2.08, 47.99], [-4.41, 4.59, 47.93], [0.04, 7.31, 48.68], [-3.2, 6.23, 46.28], [-4.13, 8.88, 46.34], [-0.56, 6.28, 46.29], [0.26, 3.77, 46.11], [-3.24, 2.39, 44.05], [-4.18, 5.0, 43.97], [-0.6, 2.45, 43.97], [-6.96, 5.01, 43.89], [0.32, 3.68, 41.79], [-0.62, 6.29, 41.71], [-4.22, 8.82, 41.71], [-3.4, 6.3, 41.62], [-6.89, 4.97, 39.53], [-0.65, 2.5, 39.44], [-4.25, 5.03, 39.44], [-3.42, 2.51, 39.36], [-3.33, 6.26, 37.26], [-4.27, 8.87, 37.18], [-0.68, 6.32, 37.18], [0.14, 3.8, 37.1], [-3.36, 2.47, 35.0], [-4.3, 5.08, 34.92], [-0.71, 2.53, 34.92], [-7.08, 5.09, 34.84], [0.18, 3.69, 32.68], [-0.69, 6.33, 32.67], [-4.36, 8.87, 32.71], [-3.48, 6.37, 32.58], [-6.99, 5.0, 30.6], [-0.71, 2.53, 30.2], [-4.39, 5.13, 30.38], [-3.49, 2.63, 30.37], [-3.52, 6.06, 28.08], [-4.3, 8.75, 28.34], [-0.99, 6.01, 28.7], [0.15, 3.84, 27.84]], "relaxed_positions_A": [[-3.59, 5.08, 7.41], [-1.8, 6.31, 7.15], [-5.39, 3.86, 7.15], [-1.79, 7.62, 8.8], [-3.59, 8.88, 8.98], [-3.59, 6.35, 8.98], [-3.59, 5.08, 10.85], [-1.8, 6.35, 10.78], [-5.39, 3.82, 10.78], [-1.8, 7.62, 12.57], [-3.59, 8.89, 12.57], [-3.59, 6.35, 12.57], [-3.59, 5.08, 14.36], [-1.8, 6.35, 14.36], [-5.39, 3.81, 14.36], [-1.8, 7.62, 16.16], [-3.59, 8.89, 16.16], [-3.59, 6.35, 16.16], [-3.59, 5.08, 17.96], [-1.8, 6.35, 17.96], [-5.39, 3.81, 17.96], [-1.8, 7.62, 19.75], [-3.59, 8.89, 19.75], [-3.59, 6.35, 19.75], [-3.5, 5.06, 21.5], [-1.77, 6.11, 21.37], [-1.96, 8.7, 21.63], [-1.84, 7.87, 23.6], [-3.77, 9.04, 23.61], [-3.47, 6.48, 23.25], [-3.55, 5.24, 24.95], [-1.81, 6.46, 25.25], [-5.27, 4.07, 25.16], [-3.59, 10.16, 7.41], [-5.39, 6.31, 7.15], [1.8, 3.86, 7.15], [-5.39, 7.62, 8.8], [0.0, 3.8, 8.98], [0.0, 1.27, 8.98], [3.59, 5.08, 10.85], [-5.39, 6.35, 10.78], [1.8, 3.82, 10.78], [1.8, 2.54, 12.57], [0.0, 3.81, 12.57], [0.0, 1.27, 12.57], [0.0, 0.0, 14.36], [-5.39, 6.35, 14.36], [1.8, 3.81, 14.36], [1.8, 2.54, 16.16], [0.0, 3.81, 16.16], [0.0, 1.27, 16.16], [0.0, 0.0, 17.96], [-5.39, 6.35, 17.96], [1.8, 3.81, 17.96], [1.8, 2.54, 19.75], [0.0, 3.81, 19.75], [0.0, 1.27, 19.75], [3.56, 5.06, 21.56], [-5.36, 6.19, 21.57], [1.85, 3.68, 21.5], [-5.35, 7.57, 23.22], [0.27, 3.99, 23.49], [-0.01, 1.48, 23.25], [-6.97, 5.38, 25.21], [-5.29, 6.66, 25.09], [-3.64, 10.07, 27.01], [0.0, 5.08, 7.41], [1.8, 6.31, 7.15], [-1.8, 3.86, 7.15], [-1.79, 2.54, 8.8], [-3.59, 3.8, 8.98], [0.0, 6.35, 8.98], [-0.0, 5.08, 10.85], [-1.8, 1.27, 10.78], [-1.8, 3.82, 10.78], [-1.8, 2.54, 12.57], [-3.59, 3.81, 12.57], [0.0, 6.35, 12.57], [0.0, 5.08, 14.36], [-1.8, 1.27, 14.36], [-1.8, 3.81, 14.36], [-1.8, 2.54, 16.16], [-3.59, 3.81, 16.16], [0.0, 6.35, 16.16], [0.0, 5.08, 17.96], [1.8, 6.35, 17.96], [-1.8, 3.81, 17.96], [-1.8, 2.54, 19.75], [-3.59, 3.81, 19.75], [0.0, 6.35, 19.75], [-0.01, 5.06, 21.53], [1.75, 6.18, 21.57], [-1.72, 3.62, 21.64], [-1.87, 2.48, 23.48], [-3.64, 3.96, 23.29], [-0.15, 6.54, 23.31], [-0.2, 5.23, 25.0], [1.72, 6.04, 25.03], [-1.87, 3.89, 25.01], [-3.25, 9.9, 48.87], [-0.87, 2.09, 48.01], [-4.41, 4.6, 47.95], [0.03, 7.32, 48.71], [-3.21, 6.24, 46.3], [-4.13, 8.88, 46.36], [-0.56, 6.29, 46.31], [0.25, 3.78, 46.13], [-3.25, 2.39, 44.07], [-4.19, 5.01, 43.99], [-0.6, 2.46, 43.99], [-6.97, 5.02, 43.91], [0.31, 3.69, 41.81], [-0.63, 6.3, 41.73], [-4.23, 8.83, 41.73], [-3.4, 6.31, 41.65], [-6.9, 4.98, 39.55], [-0.66, 2.51, 39.47], [-4.25, 5.04, 39.46], [-3.43, 2.52, 39.38], [-3.34, 6.27, 37.28], [-4.28, 8.88, 37.2], [-0.69, 6.33, 37.2], [0.13, 3.81, 37.12], [-3.37, 2.48, 35.02], [-4.31, 5.09, 34.94], [-0.72, 2.54, 34.94], [-7.08, 5.1, 34.86], [0.18, 3.68, 32.67], [-0.71, 6.31, 32.72], [-4.37, 8.89, 32.73], [-3.49, 6.39, 32.59], [-6.99, 4.98, 30.58], [-0.73, 2.51, 30.22], [-4.38, 5.12, 30.41], [-3.51, 2.62, 30.41], [-3.55, 6.04, 28.06], [-4.37, 8.71, 28.37], [-1.02, 6.06, 28.71], [0.09, 3.85, 27.84]], "largest_force_eV_per_A": 0.036}, "notes_on_the_results": {"warnings": ["r²SCAN inverts InGaSb₂'s bands, at least with spin–orbit coupling, so its shifts are those of its p and s levels at Γ, which were told apart once beforehand. Its edges are less sure for that.", "The joined cell has rearranged, moving an atom of O in ZrO₂ by 2.8 Å, and another search could end elsewhere.", "The crystals have begun to react or mix, and the values include that. These atoms have lost at least half of their shortest bonds to their own crystal, and are bonded to the other: 1 O of ZrO₂ (from Zr to In)."]}, "run_times": ["structure search with the learned potential PET-MAD and D3 (139 atoms): 388 s on 16 vCPUs (AMD EPYC).", "r²SCAN+rVV10 potentials and edges of a bulk crystal in our DFT code, 2 runs (3 to 4 atoms): 3 to 4 s each on 16 vCPUs (AMD EPYC).", "HSE06 band edges of a bulk crystal in our DFT code, 2 runs (3 to 4 atoms): 6 to 7 s each on 16 vCPUs (AMD EPYC, Intel Xeon).", "r²SCAN+rVV10 relaxation of a slab in our DFT code, 3 runs (40 to 139 atoms): 41 to 514 s each on 16 vCPUs (AMD EPYC, Intel Xeon).", "r²SCAN+rVV10 single point of a slab in our DFT code, 3 runs (40 to 139 atoms): 27 to 371 s each on 16 vCPUs (AMD EPYC, Intel Xeon)."]}